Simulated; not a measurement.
{"material": "P4/ncc Sr₃SiO₅(110) on P6₃/mmc WS₂(0001)", "family": "junctions of semiconductors and insulators", "design": {"substrate": "WS2", "film": "Sr3SiO5", "fit": 1}, "method": "One abrupt interface between two stoichiometric slabs in vacuum, at 0 K, with the film strained to the substrate. Indices are on the axes of each space group's standard setting. Each crystal was relaxed beforehand in r²SCAN+rVV10 in VASP. The learned potential PET-MAD ranked its faces and endings, and with D3 chose the arrangement, and but for magnetic metals and some other magnets set the film's thinning and inner displacements and each slab's far face, which DFT holds as they are. r²SCAN+rVV10 in our DFT code (PAW, 480 eV, dipole correction) relaxed up to 6 Å on each side of the interface, and the same atoms of each slab alone, for up to three pairs of endings. The values are those of the pair with the highest work of separation less the cost of its two cuts, which is the potential's less what the bare slabs gain in DFT. Band edges are those of the unstrained bulk crystals in HSE06, plus any spin–orbit shift from r²SCAN in VASP, lined up by the atoms' potentials in each slab's middle, and followed to the interface along any field there.", "check_against_measurements": {"summary": "The valence offsets were compared with published measurements on 103 pairs, whatever face was measured, and the conduction offsets on 40, many of them derived from measured gaps. They were 0.91 and 0.93 eV off (root mean square). Half of the valence offsets were within 0.38 eV, but 19 missed by over 1 eV, and the worst by 3.9 eV. Sorted afterwards, those with a face that is said to be made neutral by a partly filled plane, or with a warning of a field, did no better than predicting no change, and those with a gap of over 6 eV were about 1.2 eV off. The work and the dipole are unchecked. About a fifth of the library was added after this comparison: most of its magnets, ordered alloys and semimetals, every crystal of over 24 atoms, and those with Pr, Nd or a noble gas.", "properties": {"valence offset": {"bar": "missed, with a mean error in a change of 0.92 eV, against a bar of 0.35 and 1.76 for predicting no change", "least_change_taken_as_resolved": "0.95 eV"}, "conduction offset": {"bar": "missed, with a mean error in a change of 0.70 eV, against a bar of 0.35 and 1.42 for predicting no change", "least_change_taken_as_resolved": "0.95 eV"}}}, "warnings": ["Only those faces of Sr₃SiO₅ that have small cells were tried, so it may have one of lower energy.", "Nothing tests how far the two crystals would react in time, or whether this interface could be grown. Other faces, endings or oxygen contents can give very different values."], "caution": "Some of these results are doubtful; see the notes after them.", "substrate": {"formula": "WS2", "space_group": "P6_3/mmc", "lattice_lengths_A": [3.167, 3.167, 12.419], "face": "(0001)", "cells_in_the_ending": 1, "outer_planes_before_relaxing": "S, W at 1.6 Å", "on_the_relaxed_bare_face": "each element's outermost atom lies at a depth of 0.0 Å for S and 1.6 Å for W", "hse06_gap_eV": 1.5, "r2scan_rvv10_gap_without_spin_orbit_coupling_eV": 1.11, "spin_orbit_coupling_included": true, "bare_ionisation_energy_eV": 5.46, "bare_electron_affinity_eV": 3.95}, "film": {"formula": "Sr3SiO5", "space_group": "P4/ncc", "lattice_lengths_A": [6.902, 6.902, 10.787], "face": "(110)", "cells_in_the_ending": 1, "outer_planes_before_relaxing": "Sr₂O₂, Sr₂ at 0.6 Å, O₄ at 1.2 Å, Sr₄Si₄O₄ at 2.4 Å (the cut goes through a plane of Sr₄O₄, and leaves it partly filled, with Sr₂O₂)", "on_the_relaxed_bare_face": "each element's outermost atom lies at a depth of 0.0 Å for O, 0.2 Å for Sr and 2.3 Å for Si", "note": "The lattice lengths are the unstrained crystal's, and the bare levels the strained film's.", "hse06_gap_eV": 5.61, "r2scan_rvv10_gap_without_spin_orbit_coupling_eV": 4.64, "spin_orbit_coupling_included": true, "bare_ionisation_energy_eV": 4.78, "bare_electron_affinity_eV": -0.83}, "fit": "1 cell of Sr₃SiO₅(110) on 12 of WS₂(0001), with [1-10] along [1-210], in 104.3 Å² and 288 atoms; the film is strained by +1.7% and −2.7% in the plane and +0.0% along its normal", "values": {"valence_offset_eV": 0.03, "conduction_offset_eV": 4.14, "work_of_separation_J_per_m2": 0.36, "shortest_distance_across_A": 2.87, "interface_dipole_eV": -0.64, "alignment": "between types I and II, as the two valence edges are nearly level"}, "standard_errors": {"work_of_separation_J_per_m2": 0.02, "valence_offset_eV": 0.27, "conduction_offset_eV": 0.27, "interface_dipole_eV": 0.15, "shortest_distance_across_A": 0.05}, "definitions": {"valence_offset_eV": "The film's valence edge less the substrate's.", "conduction_offset_eV": "The film's conduction edge less the substrate's.", "work_of_separation_J_per_m2": "The energy to part the interface into two relaxed slabs, with the film still strained.", "shortest_distance_across_A": "The shortest distance between an atom of the substrate and one of the film.", "interface_dipole_eV": "How far joining raises the film's levels against the substrate's, from where a common vacuum level puts them.", "standard_errors": "Rough allowances for tied endings, a field in a slab, charge in r²SCAN's bands or a semimetal's gap on the k-mesh. They aren't statistical, and leave out the method's own error."}, "search": ["the learned potential PET-MAD, with D3's dispersion, relaxed 32 placings of 2 pairs of endings, and has a work of separation of 0.59 J/m² for this one", "WS₂ ends, before relaxing and in one cell of its face, in S, W at 1.6 Å", "Sr₃SiO₅ ends, before relaxing and in one cell of its face, in Sr₂O₂, Sr₂ at 0.6 Å, O₄ at 1.2 Å, Sr₄Si₄O₄ at 2.4 Å (the cut goes through a plane of Sr₄O₄, and leaves it partly filled, with Sr₂O₂)"], "other_endings": ["in the same DFT with Sr₃SiO₅ ending in Sr, Sr₂O₂ at 0.6 Å, Sr at 1.3 Å, O₄ at 1.8 Å (the cut goes through a plane of Sr₂, and leaves it partly filled, with Sr), which ranks 0.06 J/m² behind: valence offset +0.57 eV, conduction offset +4.68 eV, dipole −0.94 eV and work of separation 0.32 J/m², with a bare ionisation energy of 3.94 eV for Sr₃SiO₅ and Sr–S nearest across (its joined cell's furthest atom, of Sr, moved 0.58 Å; less sure, for charge in r²SCAN's own bands and states deep in a bare slab's gap)", "another pair of endings ties with the first, in this ranking or in the potential's alone, so its values could have come first"], "bonding": "shortest distance across 2.87 Å (O–S, the film's atom first); contacts within 1.17 times their covalent radii and 0.7 Å of both atoms' shortest: Sr–S 7.7 per nm² at 3.20–3.43 Å", "structure": {"cell_A": [[-4.751, -8.229, 0.0], [9.502, -5.486, 0.0], [0.0, 0.0, 57.6]], "symbols": "S W S S W S S W S S W S S W S S W S S W S S W S S W S S W S S W S S W S S W S S W S S W S S W S S W S S W S S W S S W S S W S S W S S W S S W S S W S S W S S W S S W S S W S S W S S W S S W S S W S S W S S W S S W S S W S S W S S W S S W S S W S S W S S W S S W S S W S S W S S W S S W S Sr Sr O O Sr Sr O O O O O O O O Sr Sr Sr Sr Si Si Si Si O O O O O O O O Sr Sr Sr Sr Sr Sr O O O O Sr Sr O O O O O O O O Sr Sr Sr Sr Si Si Si Si O O O O O O O O Sr Sr Sr Sr Sr Sr O O O O Sr Sr O O O O O O O O Sr Sr Sr Sr Si Si Si Si O O O O O O O O Sr Sr Sr Sr Sr Sr O O O O Sr Sr O O O O O O O O Sr Sr Sr Sr Si Si Si Si O O O O O O O O Sr Sr Sr Sr O O", "substrate_atoms": 144, "positions_from_the_learned_potential_A": [[0.0, -7.32, 7.08], [-1.58, -6.4, 8.64], [0.0, -7.31, 10.21], [-1.58, -6.4, 13.26], [0.0, -7.31, 14.82], [-1.58, -6.4, 16.38], [0.0, -7.31, 19.47], [-1.58, -6.4, 21.03], [0.0, -7.31, 22.59], [-1.6, -6.38, 25.65], [-0.02, -7.3, 27.2], [-1.61, -6.4, 28.77], [-1.58, -4.57, 7.08], [6.33, -9.14, 8.64], [-1.58, -4.57, 10.21], [6.33, -9.14, 13.26], [-1.58, -4.57, 14.82], [6.33, -9.14, 16.38], [-1.58, -4.57, 19.47], [6.33, -9.14, 21.03], [-1.58, -4.57, 22.59], [6.33, -9.13, 25.65], [-1.6, -4.55, 27.22], [6.32, -9.13, 28.78], [4.75, -10.06, 7.08], [3.17, -9.14, 8.64], [4.75, -10.06, 10.21], [3.17, -9.14, 13.26], [4.75, -10.06, 14.82], [3.17, -9.14, 16.38], [4.75, -10.06, 19.47], [3.17, -9.14, 21.03], [4.75, -10.06, 22.59], [3.16, -9.12, 25.64], [4.75, -10.03, 27.2], [3.16, -9.14, 28.77], [3.17, -7.32, 7.08], [1.58, -6.4, 8.64], [3.17, -7.31, 10.21], [1.58, -6.4, 13.26], [3.17, -7.31, 14.82], [1.58, -6.4, 16.38], [3.17, -7.31, 19.47], [1.58, -6.4, 21.03], [3.17, -7.31, 22.59], [1.58, -6.38, 25.66], [3.16, -7.3, 27.21], [1.57, -6.39, 28.77], [1.58, -4.57, 7.08], [-0.0, -3.66, 8.64], [1.58, -4.57, 10.21], [0.0, -3.66, 13.26], [1.58, -4.57, 14.82], [0.0, -3.66, 16.38], [1.58, -4.57, 19.47], [0.0, -3.66, 21.03], [1.58, -4.57, 22.59], [-0.01, -3.65, 25.66], [1.58, -4.55, 27.22], [-0.01, -3.63, 28.79], [0.0, -1.83, 7.08], [7.92, -6.4, 8.64], [0.0, -1.83, 10.21], [7.92, -6.4, 13.26], [0.0, -1.83, 14.82], [7.92, -6.4, 16.38], [0.0, -1.83, 19.47], [7.92, -6.4, 21.03], [0.0, -1.83, 22.59], [7.91, -6.39, 25.65], [-0.01, -1.82, 27.21], [7.9, -6.38, 28.76], [6.34, -7.32, 7.08], [4.75, -6.4, 8.64], [6.33, -7.31, 10.21], [4.75, -6.4, 13.26], [6.33, -7.31, 14.82], [4.75, -6.4, 16.38], [6.33, -7.31, 19.47], [4.75, -6.4, 21.03], [6.33, -7.31, 22.59], [4.74, -6.39, 25.65], [6.31, -7.31, 27.22], [4.74, -6.38, 28.79], [4.75, -4.57, 7.08], [3.17, -3.66, 8.64], [4.75, -4.57, 10.21], [3.17, -3.66, 13.26], [4.75, -4.57, 14.82], [3.17, -3.66, 16.38], [4.75, -4.57, 19.47], [3.17, -3.66, 21.03], [4.75, -4.57, 22.59], [3.15, -3.65, 25.64], [4.73, -4.56, 27.21], [3.16, -3.63, 28.78], [3.17, -1.83, 7.08], [1.58, -0.92, 8.64], [-1.58, -10.06, 10.21], [1.58, -0.91, 13.26], [-1.58, -10.06, 14.82], [1.58, -0.91, 16.38], [-1.58, -10.06, 19.47], [1.58, -0.91, 21.03], [-1.58, -10.06, 22.59], [-3.18, -9.13, 25.64], [3.16, -1.83, 27.19], [-3.17, -9.14, 28.75], [-3.17, -7.32, 7.08], [4.75, -11.89, 8.64], [-3.17, -7.31, 10.21], [4.75, -11.89, 13.26], [-3.17, -7.31, 14.82], [4.75, -11.89, 16.38], [-3.17, -7.31, 19.47], [4.75, -11.89, 21.03], [-3.17, -7.31, 22.59], [4.74, -11.87, 25.64], [-3.18, -7.3, 27.2], [4.75, -11.86, 28.75], [7.92, -4.57, 7.08], [6.33, -3.66, 8.64], [3.17, -12.8, 10.21], [6.33, -3.66, 13.26], [3.17, -12.8, 14.82], [6.33, -3.66, 16.38], [3.17, -12.8, 19.47], [6.33, -3.66, 21.03], [3.17, -12.8, 22.59], [1.57, -11.87, 25.64], [3.16, -12.78, 27.2], [1.57, -11.86, 28.76], [1.58, -10.06, 7.08], [-0.0, -9.14, 8.64], [1.58, -10.06, 10.21], [0.0, -9.14, 13.26], [1.58, -10.06, 14.82], [0.0, -9.14, 16.38], [1.58, -10.06, 19.47], [0.0, -9.14, 21.03], [1.58, -10.06, 22.59], [-0.01, -9.13, 25.64], [1.58, -10.04, 27.21], [-0.01, -9.14, 28.75], [5.72, -7.18, 50.3], [1.03, -4.48, 50.3], [3.28, -5.18, 50.5], [7.46, -8.77, 50.52], [4.74, -3.65, 49.95], [-2.6, -5.3, 49.96], [0.45, -6.83, 49.54], [1.2, -2.15, 49.47], [7.5, -5.51, 49.55], [3.83, -8.54, 49.47], [-1.01, -10.26, 48.38], [-0.7, -4.86, 48.24], [5.26, -5.53, 48.2], [5.01, -10.79, 48.36], [1.22, -9.25, 48.09], [-4.23, -7.73, 48.09], [2.96, -6.35, 48.27], [-1.14, -2.46, 48.31], [6.81, -5.01, 48.17], [4.53, -9.23, 48.18], [-0.36, -6.47, 48.18], [2.15, -2.4, 48.19], [-1.86, -7.11, 48.01], [2.18, -4.02, 47.85], [5.95, -8.45, 47.86], [1.87, -11.62, 47.99], [1.43, -1.59, 46.95], [0.61, -6.9, 46.94], [3.48, -9.0, 46.94], [7.7, -5.65, 46.95], [-2.66, -5.04, 46.39], [4.43, -3.73, 46.39], [3.25, -11.24, 45.74], [5.69, -7.11, 45.75], [0.89, -4.45, 45.74], [-1.5, -8.48, 45.74], [0.67, -9.74, 45.75], [-1.21, -3.12, 45.74], [3.49, -5.95, 45.73], [5.42, -12.5, 45.75], [2.1, -7.83, 45.11], [-0.28, -0.97, 45.11], [2.85, -3.04, 44.58], [-1.25, -6.14, 44.58], [5.44, -9.52, 44.58], [6.1, -4.4, 44.59], [1.23, -5.88, 43.55], [-2.91, -8.97, 43.54], [2.96, -9.78, 43.54], [7.09, -6.69, 43.54], [3.59, -5.23, 43.31], [-1.77, -3.58, 43.31], [0.6, -10.44, 43.31], [-3.54, -6.6, 43.31], [4.47, -9.2, 43.3], [6.85, -5.09, 43.31], [2.09, -2.34, 43.31], [-0.28, -6.46, 43.3], [0.59, -2.93, 43.07], [-0.04, -8.06, 43.07], [3.6, -12.74, 43.07], [4.22, -7.6, 43.07], [-1.03, -5.77, 42.03], [3.07, -2.66, 42.03], [5.88, -4.77, 42.03], [5.22, -9.9, 42.03], [-0.28, -0.97, 41.51], [2.09, -7.83, 41.5], [5.63, -7.11, 40.87], [3.31, -11.29, 40.86], [-1.44, -8.55, 40.87], [0.88, -4.37, 40.86], [3.03, -5.63, 40.86], [-3.59, -7.29, 40.87], [1.16, -10.03, 40.86], [7.78, -8.37, 40.87], [4.47, -3.72, 40.22], [-2.66, -5.09, 40.23], [0.47, -7.15, 39.7], [1.13, -2.03, 39.7], [7.81, -5.41, 39.7], [3.72, -8.51, 39.7], [-1.15, -10.0, 38.66], [-0.53, -4.86, 38.66], [5.34, -5.67, 38.66], [4.72, -10.8, 38.66], [1.21, -9.34, 38.42], [-4.15, -7.69, 38.42], [2.98, -6.32, 38.42], [-1.16, -2.48, 38.43], [6.84, -5.08, 38.42], [4.47, -9.2, 38.43], [-0.28, -6.46, 38.43], [2.1, -2.35, 38.42], [-1.79, -7.05, 38.18], [2.34, -3.95, 38.19], [5.98, -8.62, 38.18], [1.85, -11.71, 38.19], [1.34, -1.65, 37.15], [0.69, -6.78, 37.15], [3.5, -8.88, 37.15], [7.6, -5.78, 37.15], [-2.68, -5.07, 36.61], [4.44, -3.7, 36.6], [3.23, -11.32, 35.97], [5.69, -7.14, 35.95], [0.93, -4.45, 35.94], [-1.45, -8.44, 35.98], [0.64, -9.79, 36.02], [-1.25, -3.16, 35.99], [3.49, -5.9, 35.99], [5.44, -12.45, 36.03], [2.09, -7.87, 35.3], [-0.24, -0.96, 35.31], [2.77, -3.12, 34.77], [-1.12, -6.0, 34.86], [5.48, -9.41, 34.8], [6.0, -4.6, 34.85], [1.3, -5.8, 33.68], [-2.75, -8.91, 33.94], [2.99, -9.95, 33.95], [7.07, -6.79, 33.69], [3.67, -5.18, 33.59], [-1.79, -3.67, 33.6], [0.57, -10.45, 33.43], [-3.54, -6.56, 33.48], [4.39, -9.19, 33.57], [6.86, -5.17, 33.57], [2.04, -2.28, 33.55], [-0.21, -6.43, 33.56], [0.45, -2.66, 33.38], [0.11, -8.04, 33.47], [3.65, -12.86, 33.55], [3.93, -7.62, 33.39], [-1.11, -6.01, 32.28], [2.98, -2.49, 32.26], [6.08, -4.61, 32.27], [5.08, -9.89, 32.29], [-0.5, -1.09, 31.7], [2.1, -7.63, 31.68], [3.2, -11.26, 31.43], [-1.58, -8.39, 31.42], [-3.85, -7.68, 31.35], [1.46, -9.68, 31.34]], "relaxed_positions_A": [[0.0, -7.32, 7.08], [-1.58, -6.4, 8.64], [0.0, -7.31, 10.21], [-1.58, -6.4, 13.26], [0.0, -7.31, 14.82], [-1.58, -6.4, 16.38], [0.0, -7.31, 19.47], [-1.58, -6.4, 21.03], [0.0, -7.31, 22.59], [-1.58, -6.39, 25.7], [-0.01, -7.33, 27.26], [-1.59, -6.41, 28.82], [-1.58, -4.57, 7.08], [6.33, -9.14, 8.64], [-1.58, -4.57, 10.21], [6.33, -9.14, 13.26], [-1.58, -4.57, 14.82], [6.33, -9.14, 16.38], [-1.58, -4.57, 19.47], [6.33, -9.14, 21.03], [-1.58, -4.57, 22.59], [6.34, -9.14, 25.7], [-1.58, -4.57, 27.27], [6.33, -9.15, 28.84], [4.75, -10.06, 7.08], [3.17, -9.14, 8.64], [4.75, -10.06, 10.21], [3.17, -9.14, 13.26], [4.75, -10.06, 14.82], [3.17, -9.14, 16.38], [4.75, -10.06, 19.47], [3.17, -9.14, 21.03], [4.75, -10.06, 22.59], [3.17, -9.14, 25.69], [4.76, -10.06, 27.25], [3.17, -9.15, 28.82], [3.17, -7.32, 7.08], [1.58, -6.4, 8.64], [3.17, -7.31, 10.21], [1.58, -6.4, 13.26], [3.17, -7.31, 14.82], [1.58, -6.4, 16.38], [3.17, -7.31, 19.47], [1.58, -6.4, 21.03], [3.17, -7.31, 22.59], [1.58, -6.4, 25.71], [3.17, -7.32, 27.26], [1.58, -6.4, 28.82], [1.58, -4.57, 7.08], [-0.0, -3.66, 8.64], [1.58, -4.57, 10.21], [0.0, -3.66, 13.26], [1.58, -4.57, 14.82], [0.0, -3.66, 16.38], [1.58, -4.57, 19.47], [0.0, -3.66, 21.03], [1.58, -4.57, 22.59], [0.0, -3.66, 25.71], [1.59, -4.56, 27.27], [-0.0, -3.65, 28.84], [0.0, -1.83, 7.08], [7.92, -6.4, 8.64], [0.0, -1.83, 10.21], [7.92, -6.4, 13.26], [0.0, -1.83, 14.82], [7.92, -6.4, 16.38], [0.0, -1.83, 19.47], [7.92, -6.4, 21.03], [0.0, -1.83, 22.59], [7.92, -6.4, 25.71], [0.01, -1.83, 27.26], [7.92, -6.39, 28.82], [6.34, -7.32, 7.08], [4.75, -6.4, 8.64], [6.33, -7.31, 10.21], [4.75, -6.4, 13.26], [6.33, -7.31, 14.82], [4.75, -6.4, 16.38], [6.33, -7.31, 19.47], [4.75, -6.4, 21.03], [6.33, -7.31, 22.59], [4.75, -6.4, 25.7], [6.33, -7.32, 27.27], [4.75, -6.4, 28.84], [4.75, -4.57, 7.08], [3.17, -3.66, 8.64], [4.75, -4.57, 10.21], [3.17, -3.66, 13.26], [4.75, -4.57, 14.82], [3.17, -3.66, 16.38], [4.75, -4.57, 19.47], [3.17, -3.66, 21.03], [4.75, -4.57, 22.59], [3.17, -3.67, 25.7], [4.75, -4.57, 27.27], [3.17, -3.65, 28.84], [3.17, -1.83, 7.08], [1.58, -0.92, 8.64], [-1.58, -10.06, 10.21], [1.58, -0.91, 13.26], [-1.58, -10.06, 14.82], [1.58, -0.91, 16.38], [-1.58, -10.06, 19.47], [1.58, -0.91, 21.03], [-1.58, -10.06, 22.59], [-3.17, -9.15, 25.69], [3.17, -1.83, 27.24], [-3.16, -9.14, 28.81], [-3.17, -7.32, 7.08], [4.75, -11.89, 8.64], [-3.17, -7.31, 10.21], [4.75, -11.89, 13.26], [-3.17, -7.31, 14.82], [4.75, -11.89, 16.38], [-3.17, -7.31, 19.47], [4.75, -11.89, 21.03], [-3.17, -7.31, 22.59], [4.76, -11.88, 25.69], [-3.17, -7.32, 27.25], [4.77, -11.89, 28.82], [7.92, -4.57, 7.08], [6.33, -3.66, 8.64], [3.17, -12.8, 10.21], [6.33, -3.66, 13.26], [3.17, -12.8, 14.82], [6.33, -3.66, 16.38], [3.17, -12.8, 19.47], [6.33, -3.66, 21.03], [3.17, -12.8, 22.59], [1.58, -11.89, 25.7], [3.18, -12.79, 27.26], [1.58, -11.87, 28.82], [1.58, -10.06, 7.08], [-0.0, -9.14, 8.64], [1.58, -10.06, 10.21], [0.0, -9.14, 13.26], [1.58, -10.06, 14.82], [0.0, -9.14, 16.38], [1.58, -10.06, 19.47], [0.0, -9.14, 21.03], [1.58, -10.06, 22.59], [0.0, -9.14, 25.68], [1.59, -10.05, 27.25], [0.01, -9.16, 28.82], [5.72, -7.18, 50.32], [1.03, -4.47, 50.32], [3.27, -5.18, 50.52], [7.46, -8.76, 50.54], [4.73, -3.65, 49.97], [-2.61, -5.3, 49.97], [0.44, -6.83, 49.55], [1.19, -2.15, 49.49], [7.5, -5.5, 49.57], [3.82, -8.54, 49.49], [-1.02, -10.26, 48.4], [-0.71, -4.86, 48.26], [5.25, -5.53, 48.22], [5.0, -10.79, 48.38], [1.21, -9.25, 48.11], [-4.24, -7.73, 48.11], [2.96, -6.35, 48.29], [-1.14, -2.46, 48.32], [6.81, -5.01, 48.19], [4.53, -9.22, 48.2], [-0.37, -6.46, 48.2], [2.14, -2.4, 48.2], [-1.86, -7.11, 48.03], [2.18, -4.01, 47.87], [5.94, -8.45, 47.88], [1.86, -11.62, 48.01], [1.43, -1.58, 46.97], [0.61, -6.9, 46.96], [3.47, -8.99, 46.96], [7.69, -5.65, 46.97], [-2.67, -5.04, 46.41], [4.42, -3.73, 46.41], [3.24, -11.24, 45.76], [5.69, -7.11, 45.76], [0.89, -4.45, 45.76], [-1.51, -8.48, 45.76], [0.66, -9.74, 45.77], [-1.21, -3.12, 45.76], [3.49, -5.95, 45.75], [5.41, -12.5, 45.77], [2.09, -7.83, 45.13], [-0.29, -0.97, 45.13], [2.84, -3.03, 44.6], [-1.26, -6.14, 44.6], [5.43, -9.52, 44.6], [6.09, -4.39, 44.6], [1.22, -5.88, 43.56], [-2.92, -8.97, 43.56], [2.96, -9.78, 43.56], [7.09, -6.69, 43.56], [3.58, -5.22, 43.32], [-1.78, -3.57, 43.33], [0.59, -10.43, 43.33], [-3.54, -6.6, 43.33], [4.46, -9.2, 43.32], [6.84, -5.09, 43.33], [2.08, -2.34, 43.33], [-0.28, -6.46, 43.32], [0.58, -2.93, 43.08], [-0.04, -8.06, 43.09], [3.6, -12.73, 43.08], [4.22, -7.6, 43.09], [-1.04, -5.77, 42.05], [3.06, -2.66, 42.05], [5.87, -4.77, 42.05], [5.22, -9.89, 42.05], [-0.29, -0.97, 41.53], [2.09, -7.83, 41.52], [5.62, -7.11, 40.89], [3.31, -11.29, 40.88], [-1.45, -8.55, 40.88], [0.87, -4.37, 40.88], [3.02, -5.63, 40.88], [-3.6, -7.28, 40.88], [1.15, -10.03, 40.88], [7.77, -8.37, 40.88], [4.46, -3.71, 40.24], [-2.66, -5.08, 40.25], [0.46, -7.15, 39.72], [1.12, -2.02, 39.72], [7.81, -5.4, 39.72], [3.71, -8.51, 39.72], [-1.15, -9.99, 38.68], [-0.54, -4.86, 38.68], [5.33, -5.67, 38.68], [4.71, -10.8, 38.68], [1.21, -9.34, 38.44], [-4.16, -7.69, 38.44], [2.97, -6.32, 38.44], [-1.17, -2.48, 38.44], [6.84, -5.08, 38.44], [4.47, -9.2, 38.45], [-0.29, -6.45, 38.45], [2.09, -2.35, 38.44], [-1.79, -7.04, 38.2], [2.33, -3.95, 38.21], [5.97, -8.62, 38.2], [1.84, -11.71, 38.21], [1.34, -1.65, 37.16], [0.68, -6.78, 37.17], [3.49, -8.88, 37.17], [7.59, -5.78, 37.17], [-2.68, -5.07, 36.67], [4.44, -3.69, 36.66], [3.22, -11.29, 36.01], [5.68, -7.15, 36.01], [0.93, -4.43, 36.01], [-1.47, -8.45, 36.01], [0.63, -9.79, 36.0], [-1.26, -3.17, 36.0], [3.49, -5.88, 36.0], [5.44, -12.45, 36.02], [2.08, -7.87, 35.36], [-0.26, -0.95, 35.37], [2.77, -3.08, 34.8], [-1.15, -6.01, 34.87], [5.45, -9.42, 34.82], [5.99, -4.57, 34.87], [1.29, -5.8, 33.7], [-2.79, -8.89, 33.88], [2.97, -9.93, 33.89], [7.06, -6.78, 33.71], [3.67, -5.17, 33.66], [-1.8, -3.68, 33.66], [0.54, -10.45, 33.48], [-3.55, -6.53, 33.53], [4.4, -9.17, 33.58], [6.84, -5.16, 33.6], [2.03, -2.29, 33.56], [-0.22, -6.42, 33.58], [0.44, -2.68, 33.41], [0.1, -8.03, 33.49], [3.65, -12.86, 33.56], [3.95, -7.6, 33.42], [-1.11, -6.02, 32.29], [2.96, -2.52, 32.26], [6.09, -4.61, 32.28], [5.09, -9.85, 32.28], [-0.53, -1.06, 31.83], [2.07, -7.61, 31.81], [3.2, -11.24, 31.54], [-1.61, -8.39, 31.53], [-3.9, -7.64, 31.29], [1.41, -9.65, 31.28]], "largest_force_eV_per_A": 0.074}, "notes_on_the_results": {"warnings": ["Sr₃SiO₅'s bare levels, and so the dipole, are those of its partly filled plane, and may be far from a real surface's. So may the line-up, where the crystals hardly bond."]}, "run_times": ["structure search with the learned potential PET-MAD and D3 (288 atoms): 1,051 s on 16 vCPUs (AMD EPYC).", "r²SCAN+rVV10 potentials and edges of a bulk crystal in our DFT code, 2 runs (6 to 36 atoms): 7 to 10 s each on 16 vCPUs (AMD EPYC).", "HSE06 band edges of a bulk crystal in our DFT code (6 atoms): 10 s on 16 vCPUs (AMD EPYC).", "HSE06 band edges of a bulk crystal in our DFT code (36 atoms): 8 s on 60 vCPUs (AMD EPYC).", "r²SCAN+rVV10 relaxation of a slab in our DFT code, 5 runs (144 to 288 atoms): 80 to 2,836 s each on 16 vCPUs (AMD EPYC, Intel Xeon).", "r²SCAN+rVV10 single point of a slab in our DFT code, 5 runs (144 to 288 atoms): 51 to 1,000 s each on 16 vCPUs (AMD EPYC, Intel Xeon)."]}